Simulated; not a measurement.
{"material": "R-3m LiRhO₂(10-14) on I-42d AgAlS₂(101)", "family": "junctions of semiconductors and insulators", "design": {"substrate": "AgAlS2", "film": "LiRhO2", "fit": 1}, "method": "One abrupt interface between two stoichiometric slabs in vacuum, at 0 K, with the film strained to the substrate. Indices are on the axes of each space group's standard setting. Each crystal was relaxed beforehand in r²SCAN+rVV10 in VASP. The learned potential PET-MAD ranked its faces and endings, and with D3 chose the arrangement, and but for magnetic metals and some other magnets set the film's thinning and inner displacements and each slab's far face, which DFT holds as they are. r²SCAN+rVV10 in our DFT code (PAW, 480 eV, dipole correction) relaxed up to 6 Å on each side of the interface, and the same atoms of each slab alone, for up to three pairs of endings. The values are those of the pair with the highest work of separation less the cost of its two cuts, which is the potential's less what the bare slabs gain in DFT. Band edges are those of the unstrained bulk crystals in HSE06, plus any spin–orbit shift from r²SCAN in VASP, lined up by the atoms' potentials in each slab's middle, and followed to the interface along any field there.", "check_against_measurements": {"summary": "The valence offsets were compared with published measurements on 103 pairs, whatever face was measured, and the conduction offsets on 40, many of them derived from measured gaps. They were 0.91 and 0.93 eV off (root mean square). Half of the valence offsets were within 0.38 eV, but 19 missed by over 1 eV, and the worst by 3.9 eV. Sorted afterwards, those with a face that is said to be made neutral by a partly filled plane, or with a warning of a field, did no better than predicting no change, and those with a gap of over 6 eV were about 1.2 eV off. The work and the dipole are unchecked. About a fifth of the library was added after this comparison: most of its magnets, ordered alloys and semimetals, every crystal of over 24 atoms, and those with Pr, Nd or a noble gas.", "properties": {"valence offset": {"bar": "missed, with a mean error in a change of 0.92 eV, against a bar of 0.35 and 1.76 for predicting no change", "least_change_taken_as_resolved": "0.95 eV"}, "conduction offset": {"bar": "missed, with a mean error in a change of 0.70 eV, against a bar of 0.35 and 1.42 for predicting no change", "least_change_taken_as_resolved": "0.95 eV"}}}, "known_limit": "Our DFT code often warns that a k-mesh, which is shifted off Γ, lacks the crystal's symmetry. For 107 bulk crystals with that warning, the HSE06 gaps were within 0.1 eV of VASP's. Its effect on the slabs is untested.", "warnings": ["Nothing tests how far the two crystals would react in time, or whether this interface could be grown. Other faces, endings or oxygen contents can give very different values."], "substrate": {"formula": "AgAlS2", "space_group": "I-42d", "lattice_lengths_A": [5.707, 5.707, 10.278], "face": "(101)", "cells_in_the_ending": 1, "outer_planes_before_relaxing": "S, Al at 0.4 Å, S at 1.0 Å, Al at 1.7 Å", "on_the_relaxed_bare_face": "each element's outermost atom lies at a depth of 0.0 Å for S, 1.0 Å for Al and 2.8 Å for Ag", "hse06_gap_eV": 3.19, "r2scan_rvv10_gap_without_spin_orbit_coupling_eV": 2.51, "spin_orbit_coupling_included": true, "bare_ionisation_energy_eV": 6.98, "bare_electron_affinity_eV": 3.78}, "film": {"formula": "LiRhO2", "space_group": "R-3m", "lattice_lengths_A": [3.034, 3.034, 13.973], "face": "(10-14)", "cells_in_the_ending": 1, "outer_planes_before_relaxing": "LiRhO₂, LiRhO₂ at 2.1 Å", "on_the_relaxed_bare_face": "each element's outermost atom lies at a depth of 0.0 Å for O, 0.0 Å for Rh and 0.0 Å for Li", "note": "The lattice lengths are the unstrained crystal's, and the bare levels the strained film's.", "hse06_gap_eV": 3.38, "r2scan_rvv10_gap_without_spin_orbit_coupling_eV": 1.85, "spin_orbit_coupling_included": true, "bare_ionisation_energy_eV": 5.37, "bare_electron_affinity_eV": 1.99}, "fit": "4 cells of LiRhO₂(10-14) on 2 of AgAlS₂(101), with [20-2-1] along [010], in 67.1 Å² and 208 atoms; the film is strained by −2.1% and −3.1% in the plane and +3.1% along its normal", "values": {"valence_offset_eV": -0.3, "conduction_offset_eV": -0.11, "work_of_separation_J_per_m2": 1.38, "shortest_distance_across_A": 1.79, "interface_dipole_eV": -1.91, "alignment": "between types I and II, as the two conduction edges are nearly level"}, "standard_errors": {}, "definitions": {"valence_offset_eV": "The film's valence edge less the substrate's.", "conduction_offset_eV": "The film's conduction edge less the substrate's.", "work_of_separation_J_per_m2": "The energy to part the interface into two relaxed slabs, with the film still strained.", "shortest_distance_across_A": "The shortest distance between an atom of the substrate and one of the film.", "interface_dipole_eV": "How far joining raises the film's levels against the substrate's, from where a common vacuum level puts them."}, "search": ["the learned potential PET-MAD, with D3's dispersion, relaxed 32 placings of 2 pairs of endings, and has a work of separation of 1.43 J/m² for this one", "AgAlS₂ ends, before relaxing and in one cell of its face, in S, Al at 0.4 Å, S at 1.0 Å, Al at 1.7 Å", "LiRhO₂ ends, before relaxing and in one cell of its face, in LiRhO₂, LiRhO₂ at 2.1 Å"], "other_endings": ["in the same DFT with AgAlS₂ ending in Ag, S at 0.6 Å, Ag at 1.2 Å, S at 2.1 Å, which ranks 0.54 J/m² behind: valence offset +0.53 eV, conduction offset +0.72 eV, dipole −0.73 eV and work of separation 0.84 J/m², with a bare ionisation energy of 6.63 eV for AgAlS₂ and O–Ag nearest across (its joined cell's furthest atom, of Ag, moved 1.22 Å; less sure, for a rearranged joined cell)"], "bonding": "shortest distance across 1.79 Å (O–Al, the film's atom first); contacts within 1.17 times their covalent radii and 0.7 Å of both atoms' shortest: O–Al 3.0 per nm² at 1.79–1.81 Å, Rh–S 3.0 per nm² at 2.28–2.43 Å, Li–S 3.0 per nm² at 2.39–2.59 Å", "structure": {"cell_A": [[5.708, 0.0, 0.0], [0.0, 11.756, 0.0], [0.0, 0.0, 51.2]], "symbols": "Ag S Ag S Al S Al S Ag S Ag S Al S Al S Ag S Ag S Al S Al S Ag S Ag S Al S Al S Ag S Ag S Al S Al S Ag S Ag S Al S Al S Ag S Ag S Al S Al S Ag S Ag S Al S Al S O Li Rh O O Li Rh O O Li Rh O O Li Rh O O Li Rh O O Li Rh O O Li Rh O O Li Rh O O Li Rh O O Li Rh O O Li Rh O O Li Rh O O Li Rh O O Li Rh O O Li Rh O O Li Rh O O Li Rh O O Li Rh O O Li Rh O O Li Rh O O Li Rh O O Li Rh O O Li Rh O O Li Rh O O Li Rh O O Li Rh O O Li Rh O O Li Rh O O Li Rh O O Li Rh O O Li Rh O O Li Rh O O Li Rh O O Li Rh O O Li Rh O O Li Rh O", "substrate_atoms": 64, "positions_from_the_learned_potential_A": [[0.2, 1.15, 7.19], [2.0, 2.58, 6.71], [0.3, 3.89, 7.97], [4.16, 0.29, 8.52], [2.78, 2.11, 8.73], [4.01, 3.88, 9.46], [2.86, 5.72, 10.11], [1.43, 1.53, 10.49], [5.69, 3.45, 11.33], [1.68, 5.26, 11.97], [2.85, 1.2, 12.59], [4.28, 3.14, 13.43], [2.85, 4.83, 13.84], [1.18, 0.77, 14.46], [0.0, 2.58, 15.08], [1.43, 4.28, 15.49], [2.85, 0.34, 16.33], [4.53, 2.15, 16.96], [2.85, 3.97, 17.58], [1.43, 0.03, 18.42], [0.0, 1.72, 18.83], [1.18, 3.54, 19.45], [0.0, 5.35, 20.07], [4.21, 1.23, 20.46], [2.62, 3.09, 21.58], [4.54, 4.84, 21.89], [5.47, 0.69, 22.56], [1.18, 2.52, 23.68], [5.61, 4.37, 23.81], [3.97, 0.27, 24.58], [2.88, 2.14, 25.16], [3.84, 4.1, 25.04], [3.05, 7.03, 7.19], [4.86, 8.45, 6.71], [3.15, 9.77, 7.97], [1.3, 6.16, 8.52], [5.63, 7.99, 8.73], [1.15, 9.76, 9.46], [0.0, 11.6, 10.11], [4.29, 7.41, 10.49], [2.83, 9.33, 11.33], [4.53, 11.14, 11.97], [5.71, 7.08, 12.59], [1.43, 9.01, 13.43], [0.0, 10.71, 13.84], [4.03, 6.64, 14.46], [2.85, 8.46, 15.08], [4.28, 10.15, 15.49], [0.0, 6.21, 16.33], [1.68, 8.03, 16.96], [5.71, 9.85, 17.58], [4.28, 5.91, 18.42], [2.85, 7.6, 18.83], [4.03, 9.42, 19.45], [2.85, 11.23, 20.07], [1.41, 7.05, 20.51], [5.59, 8.93, 21.44], [1.62, 10.78, 21.88], [2.64, 6.38, 22.65], [4.01, 8.44, 23.41], [2.81, 10.32, 23.73], [1.05, 6.19, 24.67], [5.54, 8.07, 25.0], [0.99, 10.0, 24.98], [3.37, 4.92, 44.47], [4.77, 6.4, 44.49], [2.0, 6.39, 44.48], [0.55, 4.92, 44.38], [1.86, 6.39, 42.51], [3.37, 4.93, 42.44], [0.47, 4.92, 42.32], [4.77, 6.39, 42.19], [0.32, 4.92, 40.23], [1.74, 6.4, 40.07], [4.61, 6.4, 40.15], [3.19, 4.93, 40.05], [4.47, 6.4, 38.1], [0.2, 4.93, 38.0], [3.05, 4.93, 37.99], [1.64, 6.4, 37.89], [2.92, 4.93, 35.93], [4.36, 6.4, 35.83], [1.51, 6.4, 35.83], [0.09, 4.93, 35.72], [1.38, 6.4, 33.76], [2.81, 4.93, 33.66], [5.67, 4.93, 33.66], [4.25, 6.4, 33.56], [5.53, 4.91, 31.6], [1.28, 6.4, 31.57], [4.11, 6.39, 31.51], [2.69, 4.92, 31.45], [3.96, 6.38, 29.46], [5.4, 5.01, 29.32], [2.52, 4.94, 29.36], [1.13, 6.44, 29.18], [2.41, 4.97, 27.37], [4.08, 3.59, 27.35], [0.97, 3.47, 27.13], [5.4, 4.96, 27.4], [3.37, 7.86, 44.47], [4.77, 9.34, 44.49], [2.0, 9.33, 44.48], [0.55, 7.86, 44.38], [1.86, 9.33, 42.51], [3.37, 7.87, 42.44], [0.47, 7.86, 42.32], [4.77, 9.33, 42.19], [0.32, 7.86, 40.23], [1.74, 9.34, 40.07], [4.61, 9.33, 40.15], [3.19, 7.86, 40.05], [4.47, 9.34, 38.1], [0.2, 7.87, 38.0], [3.05, 7.87, 37.99], [1.64, 9.34, 37.89], [2.92, 7.87, 35.93], [4.36, 9.34, 35.83], [1.51, 9.34, 35.83], [0.09, 7.87, 35.72], [1.38, 9.34, 33.76], [2.81, 7.87, 33.66], [5.67, 7.87, 33.66], [4.25, 9.34, 33.56], [5.53, 7.86, 31.6], [1.26, 9.33, 31.49], [4.11, 9.33, 31.52], [2.69, 7.86, 31.43], [3.96, 9.33, 29.48], [5.46, 7.86, 29.51], [2.56, 7.86, 29.34], [1.14, 9.29, 29.3], [2.51, 7.87, 27.27], [3.93, 6.32, 27.19], [1.06, 6.39, 27.1], [5.26, 7.9, 26.75], [3.37, 10.8, 44.47], [4.77, 0.52, 44.49], [2.0, 0.51, 44.48], [0.55, 10.8, 44.38], [1.86, 0.51, 42.51], [3.37, 10.81, 42.44], [0.47, 10.8, 42.32], [4.77, 0.52, 42.19], [0.32, 10.8, 40.23], [1.74, 0.52, 40.07], [4.61, 0.52, 40.15], [3.19, 10.8, 40.05], [4.47, 0.52, 38.1], [0.2, 10.81, 38.0], [3.05, 10.81, 37.99], [1.64, 0.52, 37.89], [2.92, 10.81, 35.93], [4.36, 0.52, 35.83], [1.51, 0.52, 35.83], [0.09, 10.81, 35.72], [1.38, 0.52, 33.76], [2.81, 10.81, 33.66], [5.67, 10.81, 33.66], [4.25, 0.52, 33.56], [5.52, 10.82, 31.61], [1.27, 0.51, 31.59], [4.11, 0.53, 31.5], [2.7, 10.81, 31.46], [3.97, 0.51, 29.45], [5.4, 10.75, 29.35], [2.54, 10.8, 29.39], [1.2, 0.55, 29.13], [2.47, 10.75, 27.39], [3.95, 9.35, 27.36], [1.07, 9.36, 27.18], [5.36, 10.75, 27.43], [3.37, 1.98, 44.47], [4.77, 3.46, 44.49], [2.0, 3.45, 44.48], [0.55, 1.98, 44.38], [1.86, 3.45, 42.51], [3.37, 1.99, 42.44], [0.47, 1.99, 42.32], [4.77, 3.45, 42.19], [0.32, 1.99, 40.23], [1.74, 3.46, 40.07], [4.61, 3.46, 40.15], [3.19, 1.99, 40.05], [4.47, 3.46, 38.1], [0.2, 1.99, 38.0], [3.05, 1.99, 37.99], [1.64, 3.46, 37.89], [2.92, 1.99, 35.93], [4.36, 3.46, 35.83], [1.51, 3.46, 35.83], [0.09, 1.99, 35.72], [1.38, 3.46, 33.76], [2.81, 1.99, 33.66], [5.67, 1.99, 33.66], [4.25, 3.46, 33.56], [5.54, 1.99, 31.59], [1.27, 3.47, 31.58], [4.12, 3.45, 31.49], [2.69, 1.99, 31.28], [3.96, 3.47, 29.44], [5.38, 1.96, 29.2], [2.58, 1.98, 29.26], [1.19, 3.41, 29.12], [2.44, 1.94, 26.91], [4.03, 0.35, 27.17], [0.98, 0.44, 27.14], [5.35, 1.95, 27.19]], "relaxed_positions_A": [[0.2, 1.15, 7.19], [2.0, 2.58, 6.71], [0.3, 3.89, 7.97], [4.16, 0.29, 8.52], [2.78, 2.11, 8.73], [4.01, 3.88, 9.46], [2.86, 5.72, 10.11], [1.43, 1.53, 10.49], [5.69, 3.45, 11.33], [1.68, 5.26, 11.97], [2.85, 1.2, 12.59], [4.28, 3.14, 13.43], [2.85, 4.83, 13.84], [1.18, 0.77, 14.46], [0.0, 2.58, 15.08], [1.43, 4.28, 15.49], [2.85, 0.34, 16.33], [4.53, 2.15, 16.96], [2.85, 3.97, 17.58], [1.43, 0.03, 18.42], [0.0, 1.72, 18.83], [1.18, 3.54, 19.45], [0.0, 5.35, 20.07], [4.21, 1.23, 20.47], [2.63, 3.1, 21.56], [4.56, 4.84, 21.9], [5.49, 0.7, 22.56], [1.22, 2.53, 23.64], [5.63, 4.36, 23.82], [3.97, 0.27, 24.56], [2.89, 2.15, 25.17], [3.86, 4.12, 25.04], [3.05, 7.03, 7.19], [4.86, 8.45, 6.71], [3.15, 9.77, 7.97], [1.3, 6.16, 8.52], [5.63, 7.99, 8.73], [1.15, 9.76, 9.46], [0.0, 11.6, 10.11], [4.29, 7.41, 10.49], [2.83, 9.33, 11.33], [4.53, 11.14, 11.97], [5.71, 7.08, 12.59], [1.43, 9.01, 13.43], [0.0, 10.71, 13.84], [4.03, 6.64, 14.46], [2.85, 8.46, 15.08], [4.28, 10.15, 15.49], [0.0, 6.21, 16.33], [1.68, 8.03, 16.96], [5.71, 9.85, 17.58], [4.28, 5.91, 18.42], [2.85, 7.6, 18.83], [4.03, 9.42, 19.45], [2.85, 11.23, 20.07], [1.41, 7.05, 20.51], [5.59, 8.94, 21.44], [1.62, 10.78, 21.87], [2.64, 6.37, 22.63], [4.0, 8.43, 23.39], [2.81, 10.32, 23.72], [1.06, 6.18, 24.67], [5.54, 8.04, 24.96], [0.99, 9.97, 24.98], [3.36, 4.92, 44.52], [4.75, 6.39, 44.54], [1.99, 6.39, 44.53], [0.53, 4.92, 44.43], [1.85, 6.39, 42.56], [3.36, 4.92, 42.49], [0.45, 4.92, 42.37], [4.76, 6.39, 42.24], [0.31, 4.92, 40.28], [1.72, 6.39, 40.12], [4.59, 6.39, 40.2], [3.17, 4.92, 40.1], [4.46, 6.39, 38.15], [0.19, 4.93, 38.05], [3.04, 4.92, 38.04], [1.63, 6.39, 37.94], [2.91, 4.92, 35.98], [4.35, 6.39, 35.88], [1.49, 6.39, 35.88], [0.08, 4.92, 35.77], [1.36, 6.39, 33.82], [2.8, 4.93, 33.71], [5.65, 4.92, 33.71], [4.24, 6.39, 33.61], [5.52, 4.91, 31.66], [1.28, 6.4, 31.6], [4.09, 6.39, 31.55], [2.68, 4.91, 31.48], [3.95, 6.38, 29.51], [5.4, 5.01, 29.35], [2.52, 4.93, 29.38], [1.13, 6.44, 29.19], [2.42, 4.96, 27.4], [4.06, 3.59, 27.36], [0.96, 3.46, 27.17], [5.41, 4.96, 27.43], [3.36, 7.86, 44.52], [4.75, 9.33, 44.54], [1.99, 9.33, 44.53], [0.53, 7.86, 44.43], [1.85, 9.33, 42.56], [3.36, 7.86, 42.49], [0.45, 7.86, 42.37], [4.76, 9.33, 42.24], [0.31, 7.86, 40.28], [1.72, 9.33, 40.12], [4.59, 9.33, 40.2], [3.17, 7.86, 40.1], [4.46, 9.33, 38.15], [0.19, 7.86, 38.05], [3.04, 7.86, 38.04], [1.63, 9.33, 37.94], [2.91, 7.86, 35.98], [4.35, 9.33, 35.88], [1.49, 9.33, 35.88], [0.08, 7.86, 35.77], [1.36, 9.33, 33.82], [2.8, 7.86, 33.71], [5.65, 7.86, 33.71], [4.24, 9.33, 33.61], [5.52, 7.86, 31.65], [1.25, 9.32, 31.5], [4.09, 9.33, 31.56], [2.68, 7.86, 31.45], [3.95, 9.33, 29.52], [5.46, 7.86, 29.53], [2.56, 7.86, 29.35], [1.13, 9.3, 29.31], [2.5, 7.88, 27.29], [3.93, 6.31, 27.15], [1.06, 6.38, 27.1], [5.27, 7.89, 26.72], [3.36, 10.8, 44.52], [4.75, 0.52, 44.54], [1.99, 0.51, 44.53], [0.53, 10.79, 44.43], [1.85, 0.51, 42.56], [3.36, 10.8, 42.49], [0.45, 10.8, 42.37], [4.76, 0.51, 42.24], [0.31, 10.8, 40.28], [1.72, 0.52, 40.12], [4.59, 0.51, 40.2], [3.17, 10.8, 40.1], [4.46, 0.51, 38.15], [0.19, 10.8, 38.05], [3.04, 10.8, 38.04], [1.63, 0.52, 37.94], [2.91, 10.8, 35.98], [4.35, 0.52, 35.88], [1.49, 0.51, 35.88], [0.08, 10.8, 35.77], [1.36, 0.51, 33.82], [2.8, 10.8, 33.71], [5.65, 10.8, 33.71], [4.24, 0.52, 33.61], [5.51, 10.82, 31.66], [1.26, 0.5, 31.62], [4.1, 0.52, 31.54], [2.68, 10.81, 31.49], [3.98, 0.5, 29.5], [5.4, 10.74, 29.36], [2.54, 10.8, 29.4], [1.2, 0.56, 29.15], [2.47, 10.76, 27.42], [3.95, 9.33, 27.35], [1.06, 9.37, 27.18], [5.38, 10.77, 27.44], [3.36, 1.98, 44.52], [4.75, 3.45, 44.54], [1.99, 3.45, 44.53], [0.53, 1.98, 44.43], [1.85, 3.45, 42.56], [3.36, 1.98, 42.49], [0.45, 1.98, 42.37], [4.76, 3.45, 42.24], [0.31, 1.98, 40.28], [1.72, 3.45, 40.12], [4.59, 3.45, 40.2], [3.17, 1.98, 40.1], [4.46, 3.45, 38.15], [0.19, 1.99, 38.05], [3.04, 1.98, 38.04], [1.63, 3.45, 37.94], [2.91, 1.98, 35.98], [4.35, 3.46, 35.88], [1.49, 3.45, 35.88], [0.08, 1.98, 35.77], [1.36, 3.45, 33.82], [2.8, 1.99, 33.71], [5.65, 1.98, 33.71], [4.24, 3.45, 33.61], [5.53, 1.99, 31.65], [1.26, 3.47, 31.61], [4.1, 3.45, 31.53], [2.67, 1.99, 31.3], [3.97, 3.49, 29.48], [5.38, 1.96, 29.23], [2.59, 1.99, 29.28], [1.19, 3.41, 29.14], [2.51, 1.96, 26.94], [4.02, 0.34, 27.16], [0.97, 0.47, 27.18], [5.36, 1.96, 27.21]], "largest_force_eV_per_A": 0.025}, "run_times": ["structure search with the learned potential PET-MAD and D3 (208 atoms): 566 s on 16 vCPUs (AMD EPYC).", "r²SCAN+rVV10 potentials and edges of a bulk crystal in our DFT code, 2 runs (4 to 8 atoms): 5 to 7 s each on 16 vCPUs (AMD EPYC).", "HSE06 band edges of a bulk crystal in our DFT code, 2 runs (4 to 8 atoms): 5 to 9 s each on 16 vCPUs (AMD EPYC).", "r²SCAN+rVV10 relaxation of a slab in our DFT code, 5 runs (64 to 208 atoms): 59 to 2,355 s each on 16 vCPUs (AMD EPYC, Intel Xeon).", "r²SCAN+rVV10 single point of a slab in our DFT code, 5 runs (64 to 208 atoms): 28 to 305 s each on 16 vCPUs (AMD EPYC, Intel Xeon)."]}